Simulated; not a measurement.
{"material": "Pca2₁ HfO₂(210) on R-3c NaNO₃(10-11)", "family": "junctions of semiconductors and insulators", "design": {"substrate": "NaNO3", "film": "HfO2 Pca2_1", "fit": 1}, "method": "One abrupt interface between two stoichiometric slabs in vacuum, at 0 K, with the film strained to the substrate. Indices are on the axes of each space group's standard setting. Each crystal was relaxed beforehand in r²SCAN+rVV10 in VASP. The learned potential PET-MAD ranked its faces and endings, and with D3 chose the arrangement, and but for magnetic metals and some other magnets set the film's thinning and inner displacements and each slab's far face, which DFT holds as they are. r²SCAN+rVV10 in our DFT code (PAW, 480 eV, dipole correction) relaxed up to 6 Å on each side of the interface, and the same atoms of each slab alone, for up to three pairs of endings. The values are those of the pair with the highest work of separation less the cost of its two cuts, which is the potential's less what the bare slabs gain in DFT. Band edges are those of the unstrained bulk crystals in HSE06, plus any spin–orbit shift from r²SCAN in VASP, lined up by the atoms' potentials in each slab's middle, and followed to the interface along any field there.", "check_against_measurements": {"summary": "The valence offsets were compared with published measurements on 103 pairs, whatever face was measured, and the conduction offsets on 40, many of them derived from measured gaps. They were 0.91 and 0.93 eV off (root mean square). Half of the valence offsets were within 0.38 eV, but 19 missed by over 1 eV, and the worst by 3.9 eV. Sorted afterwards, those with a face that is said to be made neutral by a partly filled plane, or with a warning of a field, did no better than predicting no change, and those with a gap of over 6 eV were about 1.2 eV off. The work and the dipole are unchecked. About a fifth of the library was added after this comparison: most of its magnets, ordered alloys and semimetals, every crystal of over 24 atoms, and those with Pr, Nd or a noble gas.", "properties": {"valence offset": {"bar": "missed, with a mean error in a change of 0.92 eV, against a bar of 0.35 and 1.76 for predicting no change", "least_change_taken_as_resolved": "0.95 eV"}, "conduction offset": {"bar": "missed, with a mean error in a change of 0.70 eV, against a bar of 0.35 and 1.42 for predicting no change", "least_change_taken_as_resolved": "0.95 eV"}}}, "known_limit": "Our DFT code often warns that a k-mesh, which is shifted off Γ, lacks the crystal's symmetry. For 107 bulk crystals with that warning, the HSE06 gaps were within 0.1 eV of VASP's. Its effect on the slabs is untested.", "warnings": ["Nothing tests how far the two crystals would react in time, or whether this interface could be grown. Other faces, endings or oxygen contents can give very different values."], "caution": "Some of these results are doubtful; see the notes after them.", "substrate": {"formula": "NaNO3", "space_group": "R-3c", "lattice_lengths_A": [5.034, 5.034, 15.959], "face": "(10-11)", "cells_in_the_ending": 2, "outer_planes_before_relaxing": "NaO₂, N₂O₂ at 1.1 Å, Na₂O₄ at 2.1 Å", "on_the_relaxed_bare_face": "each element's outermost atom lies at a depth of 0.0 Å for Na, 0.0 Å for O and 0.8 Å for N", "hse06_gap_eV": 5.13, "r2scan_rvv10_gap_without_spin_orbit_coupling_eV": 3.61, "spin_orbit_coupling_included": false, "bare_ionisation_energy_eV": 7.63, "bare_electron_affinity_eV": 2.5}, "film": {"formula": "HfO2", "space_group": "Pca2_1", "lattice_lengths_A": [5.223, 5.015, 5.037], "face": "(210)", "cells_in_the_ending": 1, "outer_planes_before_relaxing": "HfO, HfO at 0.3 Å, O₃ at 0.7 Å, O₂ at 1.1 Å", "on_the_relaxed_bare_face": "each element's outermost atom lies at a depth of 0.0 Å for O and 0.7 Å for Hf", "note": "The lattice lengths are the unstrained crystal's, and the bare levels the strained film's.", "hse06_gap_eV": 6.04, "r2scan_rvv10_gap_without_spin_orbit_coupling_eV": 4.95, "spin_orbit_coupling_included": true, "bare_ionisation_energy_eV": 7.73, "bare_electron_affinity_eV": 1.69}, "fit": "1 cell of HfO₂(210) on 2 of NaNO₃(10-11), with [001] along [1-210], in 55.5 Å² and 186 atoms; the film is strained by −0.1% and −2.5% in the plane and +1.2% along its normal", "values": {"valence_offset_eV": 0.74, "conduction_offset_eV": 1.65, "work_of_separation_J_per_m2": 1.09, "shortest_distance_across_A": 2.2, "interface_dipole_eV": 0.84, "alignment": "staggered (type II), with the lower conduction edge in NaNO₃ and the higher valence edge in HfO₂"}, "standard_errors": {}, "definitions": {"valence_offset_eV": "The film's valence edge less the substrate's.", "conduction_offset_eV": "The film's conduction edge less the substrate's.", "work_of_separation_J_per_m2": "The energy to part the interface into two relaxed slabs, with the film still strained.", "shortest_distance_across_A": "The shortest distance between an atom of the substrate and one of the film.", "interface_dipole_eV": "How far joining raises the film's levels against the substrate's, from where a common vacuum level puts them."}, "search": ["the learned potential PET-MAD, with D3's dispersion, relaxed 32 placings, and has a work of separation of 1.15 J/m² for this one", "NaNO₃(10-11) is made neutral by a partly filled outer plane, and ends, before relaxing and in 2 cells of its face, in NaO₂, N₂O₂ at 1.1 Å, Na₂O₄ at 2.1 Å", "HfO₂ ends, before relaxing and in one cell of its face, in HfO, HfO at 0.3 Å, O₃ at 0.7 Å, O₂ at 1.1 Å"], "other_endings": [], "bonding": "shortest distance across 2.20 Å (O–Na, the film's atom first); contacts within 1.17 times their covalent radii and 0.7 Å of both atoms' shortest: O–Na 7.2 per nm² at 2.20–2.38 Å, Hf–O 7.2 per nm² at 2.32–2.41 Å, Hf–N 3.6 per nm² at 2.75–2.81 Å", "structure": {"cell_A": [[5.034, 0.0, 0.0], [0.0, 11.029, 0.0], [0.0, 0.0, 51.84]], "symbols": "Na O O N O N O O O Na O Na O N O N O O O Na O Na O N O N O O O Na O Na O N O N O Na O Na O O O N O N O Na O Na O O O N O N O Na O Na O O O N O N O Na O O Na O O N O N O Na O O Na O O N O N O O Na O O Hf Hf O O O O O O Hf Hf O O Hf Hf O O O O O O Hf Hf O O Hf Hf O O O O O O Hf Hf O O Hf Hf O O O O O O Hf Hf O O Hf Hf O O O O O O Hf Hf O O Hf Hf O O O O O O Hf Hf O O Hf Hf O O O O O O Hf Hf O O Hf Hf O O O O O O Hf Hf O", "substrate_atoms": 90, "positions_from_the_learned_potential_A": [[5.02, 2.94, 6.85], [2.87, 3.9, 6.79], [0.99, 0.87, 7.05], [2.37, 4.58, 7.71], [1.13, 4.78, 7.72], [0.15, 0.17, 7.69], [4.03, 0.07, 7.27], [3.08, 5.03, 8.63], [0.51, 10.67, 8.77], [5.0, 6.46, 8.87], [4.28, 2.39, 8.99], [2.52, 0.82, 8.87], [1.87, 7.78, 8.87], [5.02, 2.67, 9.96], [1.23, 2.64, 9.83], [2.5, 8.11, 9.88], [3.76, 8.11, 9.87], [4.5, 2.99, 11.05], [1.91, 8.44, 10.94], [2.53, 4.26, 10.94], [0.66, 5.68, 10.97], [0.0, 9.76, 10.89], [3.2, 0.17, 10.98], [0.02, 5.94, 12.02], [3.81, 5.93, 11.99], [2.55, 0.42, 12.01], [1.3, 0.42, 11.98], [0.63, 6.2, 13.08], [3.15, 0.69, 13.08], [2.52, 7.58, 13.08], [1.89, 3.45, 13.08], [5.03, 2.07, 13.08], [4.41, 8.96, 13.08], [2.52, 3.73, 14.13], [3.78, 3.73, 14.13], [5.03, 9.25, 14.13], [1.26, 9.25, 14.13], [5.03, 5.4, 15.18], [1.89, 4.02, 15.18], [2.52, 10.91, 15.18], [4.41, 9.53, 15.18], [3.15, 6.78, 15.18], [0.63, 1.26, 15.18], [2.52, 7.06, 16.23], [1.26, 7.06, 16.23], [5.03, 1.55, 16.23], [3.78, 1.55, 16.23], [5.03, 8.73, 17.28], [3.15, 7.35, 17.28], [2.52, 3.22, 17.28], [0.63, 1.84, 17.28], [4.41, 4.6, 17.28], [1.89, 10.11, 17.28], [5.03, 4.88, 18.33], [1.26, 4.88, 18.33], [2.52, 10.4, 18.33], [3.78, 10.4, 18.33], [2.52, 6.55, 19.38], [4.41, 5.17, 19.38], [5.03, 1.03, 19.38], [1.89, 10.68, 19.38], [0.63, 7.93, 19.39], [3.15, 2.41, 19.39], [0.05, 8.17, 20.46], [3.83, 8.16, 20.52], [2.49, 2.72, 20.41], [1.24, 2.68, 20.37], [2.55, 9.92, 21.44], [0.72, 8.42, 21.5], [2.03, 5.75, 21.6], [0.05, 4.31, 21.39], [3.07, 3.05, 21.45], [4.45, 0.18, 21.62], [2.64, 5.94, 22.66], [3.89, 5.84, 22.72], [0.04, 0.32, 22.69], [1.29, 0.43, 22.66], [0.18, 7.56, 23.65], [3.21, 8.83, 23.46], [2.01, 6.22, 23.71], [2.38, 1.11, 24.6], [4.99, 3.11, 23.34], [4.49, 0.33, 23.79], [2.98, 8.87, 24.66], [2.07, 9.58, 25.16], [4.95, 3.33, 24.52], [4.03, 2.88, 25.28], [3.66, 8.17, 25.48], [2.64, 5.62, 25.86], [0.82, 4.0, 25.12], [3.61, 10.25, 45.0], [4.8, 8.95, 44.18], [2.86, 3.38, 44.35], [3.9, 4.87, 45.05], [4.09, 1.81, 44.2], [1.6, 1.69, 44.06], [3.62, 7.38, 44.03], [1.11, 7.32, 43.94], [1.13, 4.11, 43.62], [4.94, 5.75, 43.58], [2.85, 0.25, 43.46], [1.17, 10.03, 43.25], [3.64, 3.69, 42.54], [0.32, 2.34, 42.61], [2.49, 7.66, 42.33], [3.73, 9.45, 42.47], [3.87, 6.12, 41.86], [1.35, 6.0, 41.68], [4.03, 0.9, 41.75], [1.55, 0.84, 41.57], [0.88, 8.4, 41.24], [0.27, 10.29, 41.21], [2.67, 4.58, 40.9], [0.95, 3.42, 40.94], [3.35, 7.87, 40.22], [0.13, 6.79, 40.16], [2.73, 1.06, 39.87], [3.45, 2.92, 39.87], [3.99, 10.42, 39.55], [1.46, 10.35, 39.41], [3.97, 5.28, 39.35], [1.47, 5.21, 39.22], [0.89, 1.68, 38.94], [0.2, 3.56, 38.9], [2.73, 8.89, 38.6], [0.88, 7.82, 38.59], [3.39, 1.12, 37.83], [0.21, 0.05, 37.82], [2.72, 5.38, 37.52], [3.41, 7.26, 37.48], [3.99, 3.73, 37.2], [1.46, 3.66, 37.07], [3.97, 9.62, 37.01], [1.47, 9.55, 36.87], [0.89, 6.02, 36.6], [0.2, 7.9, 36.56], [2.73, 2.2, 36.26], [0.88, 1.13, 36.25], [3.39, 5.46, 35.48], [0.21, 4.39, 35.47], [2.72, 9.72, 35.17], [3.41, 0.57, 35.13], [3.99, 8.07, 34.86], [1.46, 8.0, 34.72], [3.97, 2.93, 34.66], [1.47, 2.86, 34.53], [0.89, 10.36, 34.25], [0.2, 1.21, 34.21], [2.73, 6.54, 33.91], [0.88, 5.47, 33.9], [3.39, 9.8, 33.14], [0.21, 8.73, 33.13], [2.72, 3.03, 32.83], [3.41, 4.91, 32.79], [3.99, 1.38, 32.51], [1.46, 1.31, 32.38], [3.97, 7.27, 32.32], [1.47, 7.17, 32.14], [0.95, 3.67, 31.85], [0.2, 5.53, 31.85], [2.65, 10.82, 31.58], [0.84, 9.72, 31.53], [3.49, 3.19, 30.8], [0.17, 2.02, 30.8], [2.76, 7.34, 30.48], [3.41, 9.22, 30.5], [4.06, 5.77, 30.13], [1.51, 5.67, 29.99], [3.87, 0.59, 30.07], [1.34, 0.43, 29.9], [1.21, 8.16, 29.22], [5.02, 9.93, 29.39], [2.84, 4.21, 29.12], [1.18, 2.82, 29.14], [3.67, 7.62, 28.43], [0.33, 6.36, 28.31], [2.43, 0.87, 28.23], [3.7, 2.49, 28.15], [3.64, 10.34, 27.83], [1.13, 10.27, 27.71], [4.09, 4.93, 27.62], [1.55, 4.76, 27.59], [1.5, 1.71, 26.65], [0.32, 3.2, 27.23], [2.32, 8.72, 27.38], [1.14, 7.26, 26.71]], "relaxed_positions_A": [[5.02, 2.94, 6.85], [2.87, 3.9, 6.79], [0.99, 0.87, 7.05], [2.37, 4.58, 7.71], [1.13, 4.78, 7.72], [0.15, 0.17, 7.69], [4.03, 0.07, 7.27], [3.08, 5.03, 8.63], [0.51, 10.67, 8.77], [5.0, 6.46, 8.87], [4.28, 2.39, 8.99], [2.52, 0.82, 8.87], [1.87, 7.78, 8.87], [5.02, 2.67, 9.96], [1.23, 2.64, 9.83], [2.5, 8.11, 9.88], [3.76, 8.11, 9.87], [4.5, 2.99, 11.05], [1.91, 8.44, 10.94], [2.53, 4.26, 10.94], [0.66, 5.68, 10.97], [0.0, 9.76, 10.89], [3.2, 0.17, 10.98], [0.02, 5.94, 12.02], [3.81, 5.93, 11.99], [2.55, 0.42, 12.01], [1.3, 0.42, 11.98], [0.63, 6.2, 13.08], [3.15, 0.69, 13.08], [2.52, 7.58, 13.08], [1.89, 3.45, 13.08], [5.03, 2.07, 13.08], [4.41, 8.96, 13.08], [2.52, 3.73, 14.13], [3.78, 3.73, 14.13], [5.03, 9.25, 14.13], [1.26, 9.25, 14.13], [5.03, 5.4, 15.18], [1.89, 4.02, 15.18], [2.52, 10.91, 15.18], [4.41, 9.53, 15.18], [3.15, 6.78, 15.18], [0.63, 1.26, 15.18], [2.52, 7.06, 16.23], [1.26, 7.06, 16.23], [5.03, 1.55, 16.23], [3.78, 1.55, 16.23], [5.03, 8.73, 17.28], [3.15, 7.35, 17.28], [2.52, 3.22, 17.28], [0.63, 1.84, 17.28], [4.41, 4.6, 17.28], [1.89, 10.11, 17.28], [5.03, 4.88, 18.33], [1.26, 4.88, 18.33], [2.52, 10.4, 18.33], [3.78, 10.4, 18.33], [2.52, 6.55, 19.38], [4.41, 5.17, 19.38], [5.03, 1.03, 19.38], [1.89, 10.68, 19.38], [0.63, 7.93, 19.39], [3.15, 2.41, 19.39], [0.04, 8.18, 20.46], [3.83, 8.18, 20.5], [2.47, 2.75, 20.39], [1.22, 2.7, 20.34], [2.55, 9.93, 21.46], [0.71, 8.43, 21.5], [2.03, 5.8, 21.57], [0.07, 4.33, 21.4], [3.04, 3.13, 21.43], [4.45, 0.2, 21.58], [2.66, 5.97, 22.62], [3.91, 5.9, 22.67], [0.04, 0.33, 22.66], [1.29, 0.46, 22.63], [0.2, 7.56, 23.74], [3.23, 8.85, 23.47], [2.03, 6.23, 23.68], [2.36, 1.11, 24.6], [4.92, 3.11, 23.32], [4.47, 0.35, 23.75], [2.98, 8.88, 24.67], [2.07, 9.61, 25.16], [4.9, 3.32, 24.51], [4.0, 2.85, 25.28], [3.63, 8.16, 25.49], [2.63, 5.63, 25.85], [0.77, 4.0, 25.09], [3.58, 10.24, 44.97], [4.77, 8.95, 44.15], [2.84, 3.37, 44.32], [3.88, 4.86, 45.02], [4.07, 1.81, 44.17], [1.58, 1.68, 44.04], [3.6, 7.37, 44.01], [1.08, 7.32, 43.92], [1.1, 4.1, 43.59], [4.91, 5.75, 43.55], [2.83, 0.24, 43.43], [1.14, 10.02, 43.22], [3.62, 3.69, 42.51], [0.3, 2.33, 42.58], [2.47, 7.65, 42.3], [3.71, 9.45, 42.44], [3.84, 6.11, 41.84], [1.33, 6.0, 41.65], [4.01, 0.89, 41.72], [1.52, 0.83, 41.54], [0.85, 8.39, 41.21], [0.24, 10.29, 41.18], [2.65, 4.57, 40.87], [0.93, 3.41, 40.91], [3.32, 7.86, 40.19], [0.11, 6.79, 40.13], [2.7, 1.06, 39.84], [3.43, 2.91, 39.84], [3.97, 10.42, 39.52], [1.43, 10.34, 39.38], [3.95, 5.27, 39.32], [1.45, 5.2, 39.19], [0.87, 1.67, 38.91], [0.17, 3.55, 38.87], [2.7, 8.88, 38.57], [0.85, 7.81, 38.56], [3.37, 1.11, 37.8], [0.18, 0.04, 37.79], [2.69, 5.37, 37.49], [3.39, 7.25, 37.45], [3.97, 3.73, 37.17], [1.43, 3.65, 37.04], [3.95, 9.61, 36.98], [1.45, 9.54, 36.84], [0.87, 6.01, 36.57], [0.17, 7.89, 36.53], [2.7, 2.19, 36.23], [0.85, 1.12, 36.22], [3.37, 5.45, 35.46], [0.18, 4.38, 35.45], [2.69, 9.71, 35.14], [3.39, 0.56, 35.1], [3.97, 8.06, 34.83], [1.43, 7.99, 34.69], [3.95, 2.92, 34.64], [1.45, 2.85, 34.5], [0.87, 10.35, 34.22], [0.17, 1.2, 34.18], [2.7, 6.53, 33.88], [0.85, 5.46, 33.87], [3.37, 9.79, 33.11], [0.18, 8.72, 33.1], [2.69, 3.02, 32.8], [3.39, 4.9, 32.76], [3.97, 1.37, 32.49], [1.43, 1.3, 32.35], [3.95, 7.26, 32.29], [1.45, 7.17, 32.11], [0.91, 3.66, 31.83], [0.18, 5.52, 31.83], [2.63, 10.82, 31.56], [0.8, 9.73, 31.49], [3.45, 3.16, 30.77], [0.15, 2.01, 30.78], [2.74, 7.32, 30.46], [3.36, 9.21, 30.45], [4.04, 5.74, 30.1], [1.5, 5.65, 29.96], [3.85, 0.58, 30.04], [1.32, 0.43, 29.89], [1.16, 8.14, 29.2], [5.0, 9.93, 29.39], [2.82, 4.2, 29.1], [1.15, 2.82, 29.11], [3.62, 7.57, 28.4], [0.31, 6.34, 28.29], [2.4, 0.86, 28.21], [3.68, 2.47, 28.14], [3.6, 10.32, 27.8], [1.08, 10.26, 27.7], [4.07, 4.92, 27.58], [1.53, 4.76, 27.55], [1.47, 1.7, 26.62], [0.3, 3.19, 27.22], [2.28, 8.72, 27.39], [1.1, 7.26, 26.66]], "largest_force_eV_per_A": 0.245}, "notes_on_the_results": {"warnings": ["NaNO₃'s bare levels, and so the dipole, are those of its partly filled plane, and may be far from a real surface's. So may the line-up, where the crystals hardly bond.", "The joined cell has rearranged, moving an atom of O in NaNO₃ by 1.6 Å, and another search could end elsewhere.", "Alone, the slab of NaNO₃ has rearranged, moving an atom of O by 2.0 Å, much as in the joined cell. Its bare levels are that slab's, and the work is measured against it."]}, "run_times": ["structure search with the learned potential PET-MAD and D3 (186 atoms): 874 s on 16 vCPUs (AMD EPYC).", "r²SCAN+rVV10 potentials and edges of a bulk crystal in our DFT code, 2 runs (10 to 12 atoms): 6 to 10 s each on 16 vCPUs (AMD EPYC, Intel Xeon).", "HSE06 band edges of a bulk crystal in our DFT code, 2 runs (10 to 12 atoms): 7 to 11 s each on 16 vCPUs (AMD EPYC).", "r²SCAN+rVV10 relaxation of a slab in our DFT code, 3 runs (90 to 186 atoms): 95 to 2,053 s each on 16 vCPUs (AMD EPYC, Intel Xeon).", "r²SCAN+rVV10 single point of a slab in our DFT code, 3 runs (90 to 186 atoms): 31 to 197 s each on 16 vCPUs (AMD EPYC, Intel Xeon)."]}